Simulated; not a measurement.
{"material": "Fm-3m NbN(100) on P4/nmm BaHfN₂(001)", "family": "metals on semiconductors and insulators", "design": {"substrate": "BaHfN2", "film": "NbN", "fit": 1}, "method": "One abrupt interface between two stoichiometric slabs in vacuum, at 0 K, with the film strained to the substrate. Indices are on the axes of each space group's standard setting. Each crystal was relaxed beforehand in r²SCAN+rVV10 in VASP. The learned potential PET-MAD ranked its faces and endings, and with D3 chose the arrangement, and but for magnetic metals and some other magnets set the film's thinning and inner displacements and each slab's far face, which DFT holds as they are. r²SCAN+rVV10 in our DFT code (PAW, 480 eV, dipole correction) relaxed up to 6 Å on each side of the interface, and the same atoms of each slab alone, for up to three pairs of endings. The values are those of the pair with the highest work of separation less the cost of its two cuts, which is the potential's less what the bare slabs gain in DFT. Band edges are those of the unstrained bulk crystals in HSE06, plus any spin–orbit shift from r²SCAN in VASP, lined up by the atoms' potentials in each slab's middle, and followed to the interface along any field there.", "check_against_measurements": {"summary": "The barriers were compared with published measurements on 249 pairs, whatever face was measured and with a pair's two barriers related by its measured gap, and were 0.45 eV off for electrons and 0.53 for holes (root mean square), with the largest misses on wide gaps. Their differences between two substrates under one metal beat predicting none, though for electrons only narrowly without the gaps of over 5 eV, but those between two metals on one substrate didn't: they were 0.44 eV off against 0.38, though 70% of those measured at 0.2 eV or more had the right sign. The works were compared with those of 62 pairs, mostly from liquid drops on ceramics or glass and then raised by 28% (the median by which the solid metals' calculated surface energies exceed their liquids' measured surface tensions), and were 0.76 J/m² too high on average, most of all on nitrides, SiC and diamond, and their differences were worse than predicting none (1.04 against 0.54 J/m²). The dipole is unchecked. Where two metals' barriers were calculated to differ by 0.65 eV or more, the measured difference was typically a third of that, so a ranking of metals is the calculation's, and may not hold in real contacts. The 25 electron barriers that were calculated at 0.6 eV or less, with 1.5 eV or more for holes, were 0.5 eV too low on average. About a fifth of the library was added after this comparison: most of its magnets, ordered alloys and semimetals, every crystal of over 24 atoms, and those with Pr, Nd or a noble gas. Eleven electron barriers with those metals, seven of them Cr's, were then 0.77 eV off, or 0.43 without Cr on BN, which was 2.2 eV too low. Three more were stopped unfinished.", "properties": {"electron barrier": {"bar": "missed, with an error in a change of substrate of 0.63 eV, against a bar of 0.40 and 1.31 for predicting no change", "least_change_taken_as_resolved": "0.65 eV"}, "hole barrier": {"bar": "missed, with an error in a change of substrate of 0.80 eV, against a bar of 0.40 and 1.71 for predicting no change", "least_change_taken_as_resolved": "0.8 eV"}}, "failed": {"a barrier's change between two metals on one substrate": "an error of 0.44 eV, against a bar of 0.40 and 0.38 for predicting no change", "work of separation": "an error in a change of 1.04 J/m², against a bar of 0.45 and 0.54 for predicting no change"}}, "known_limit": "Against measurements of liquid metals on crystals with a gap, this method's works of separation did worse than predicting no change. They are those of ideal, clean faces, and can be many times the measured ones, above all on diamond, SiC and nitrides.", "warnings": ["Nothing tests how far the two crystals would react in time, or whether this interface could be grown. Other faces, endings or oxygen contents can give very different values."], "substrate": {"formula": "BaHfN2", "space_group": "P4/nmm", "lattice_lengths_A": [4.123, 4.123, 8.356], "face": "(001)", "cells_in_the_ending": 1, "outer_planes_before_relaxing": "BaN, Hf at 2.2 Å, N₂ at 2.9 Å", "on_the_relaxed_bare_face": "each element's outermost atom lies at a depth of 0.0 Å for Ba, 0.3 Å for N and 2.3 Å for Hf", "hse06_gap_eV": 2.14, "r2scan_rvv10_gap_without_spin_orbit_coupling_eV": 1.6, "spin_orbit_coupling_included": true, "bare_ionisation_energy_eV": 2.51, "bare_electron_affinity_eV": 0.37}, "film": {"formula": "NbN", "space_group": "Fm-3m", "lattice_lengths_A": [4.404, 4.404, 4.404], "face": "(100)", "cells_in_the_ending": 1, "outer_planes_before_relaxing": "NbN, NbN at 2.2 Å", "on_the_relaxed_bare_face": "each element's outermost atom lies at a depth of 0.0 Å for N and 0.4 Å for Nb", "note": "The lattice lengths are the unstrained crystal's, and the bare levels the strained film's.", "bare_work_function_eV": 3.24}, "fit": "9 cells of NbN(100) on 5 of BaHfN₂(001), with [01-1] along [120], in 85.0 Å² and 228 atoms; the film is strained by −1.3% and −1.3% in the plane and +0.7% along its normal", "values": {"electron_barrier_eV": 1.48, "hole_barrier_eV": 0.66, "work_of_separation_J_per_m2": 0.68, "shortest_distance_across_A": 2.83, "interface_dipole_eV": 1.39}, "standard_errors": {}, "definitions": {"electron_barrier_eV": "The substrate's conduction edge less the Fermi level.", "hole_barrier_eV": "The Fermi level less the substrate's valence edge.", "work_of_separation_J_per_m2": "The energy to part the interface into two relaxed slabs, with the film still strained.", "shortest_distance_across_A": "The shortest distance between an atom of the substrate and one of the film.", "interface_dipole_eV": "How far joining raises the film's levels against the substrate's, from where a common vacuum level puts them."}, "search": ["the learned potential PET-MAD, with D3's dispersion, relaxed 32 placings, and has a work of separation of 0.68 J/m² for this one", "BaHfN₂ ends, before relaxing and in one cell of its face, in BaN, Hf at 2.2 Å, N₂ at 2.9 Å", "NbN ends, before relaxing and in one cell of its face, in NbN, NbN at 2.2 Å"], "other_endings": [], "bonding": "shortest distance across 2.83 Å (N–Ba, the film's atom first); contacts within 1.17 times their covalent radii and 0.7 Å of both atoms' shortest: N–Ba 5.9 per nm² at 2.83–3.04 Å, Nb–Ba 5.9 per nm² at 3.34–3.72 Å", "structure": {"cell_A": [[4.123, 8.246, 0.0], [-8.246, 4.123, 0.0], [0.0, 0.0, 50.4]], "symbols": "Ba N Hf N N Hf N Ba Ba N Hf N N Hf N Ba Ba N Hf N N Hf N Ba Ba N Hf N N Hf N Ba Ba N Hf N N Hf N Ba Ba N Hf N N Hf N Ba Ba N Hf N N Hf N Ba Ba N Hf N N Hf N Ba Ba N Hf N N Hf N Ba Ba N Hf N N Hf N Ba Ba N Hf N N Hf N Ba Ba N Hf N N Hf N Ba Ba N Hf N N Hf N Ba Ba N Hf N N Hf N Ba Ba N Hf N N Hf N Ba Nb N Nb N Nb N Nb N Nb N Nb N Nb N Nb N Nb N Nb N Nb N Nb N Nb N Nb N Nb N Nb N Nb N Nb N Nb N Nb N Nb N Nb N Nb N Nb N Nb N Nb N Nb N Nb N Nb N Nb N Nb N Nb N Nb N Nb N Nb N Nb N Nb N Nb N Nb N Nb N Nb N Nb N Nb N Nb N Nb N Nb N Nb N Nb N Nb N Nb N Nb N Nb N Nb N Nb N", "substrate_atoms": 120, "positions_from_the_learned_potential_A": [[-4.12, 6.18, 6.63], [-2.07, 4.12, 6.98], [-2.06, 4.12, 8.95], [-4.12, 4.12, 9.67], [-2.06, 6.18, 9.67], [-4.12, 6.18, 10.38], [-4.12, 6.18, 12.36], [-2.06, 4.12, 12.57], [-4.12, 6.18, 15.11], [-2.06, 4.12, 15.32], [-2.06, 4.12, 17.3], [-4.12, 4.12, 18.02], [-2.06, 6.18, 18.02], [-4.12, 6.18, 18.73], [-4.12, 6.18, 20.71], [-2.06, 4.12, 20.93], [-4.12, 6.18, 23.46], [-2.06, 4.12, 23.68], [-2.06, 4.13, 25.65], [-4.12, 4.13, 26.34], [-2.06, 6.19, 26.34], [-4.11, 6.19, 27.08], [-4.01, 6.22, 29.02], [-2.06, 4.13, 29.39], [-4.12, 10.3, 6.63], [-2.07, 8.24, 6.98], [-2.06, 8.24, 8.95], [-4.12, 8.24, 9.67], [-2.06, 10.3, 9.67], [-4.12, 10.31, 10.38], [-4.12, 10.31, 12.36], [-2.06, 8.25, 12.57], [-4.12, 10.31, 15.11], [-2.06, 8.25, 15.32], [-2.06, 8.25, 17.3], [-4.12, 8.25, 18.02], [-2.06, 10.31, 18.02], [-4.12, 10.31, 18.73], [-4.12, 10.31, 20.71], [-2.06, 8.25, 20.93], [-4.12, 10.31, 23.46], [-2.06, 8.25, 23.68], [-2.06, 8.25, 25.66], [-4.11, 8.26, 26.37], [-2.07, 10.32, 26.37], [-4.12, 10.31, 27.12], [-4.12, 10.33, 29.08], [-2.17, 8.14, 29.42], [0.0, 2.06, 6.63], [-6.19, 4.12, 6.98], [-6.18, 4.12, 8.95], [-4.12, 12.37, 9.67], [-6.18, 6.18, 9.67], [0.0, 2.06, 10.38], [-0.0, 2.06, 12.36], [-6.18, 4.12, 12.57], [-0.0, 2.06, 15.11], [-6.18, 4.12, 15.32], [-6.18, 4.12, 17.3], [0.0, 0.0, 18.02], [-6.18, 6.18, 18.02], [-0.0, 2.06, 18.73], [-0.0, 2.06, 20.71], [-6.18, 4.12, 20.93], [-0.0, 2.06, 23.46], [-6.18, 4.12, 23.68], [-6.19, 4.13, 25.66], [4.12, 8.24, 26.37], [-6.18, 6.19, 26.37], [-0.0, 2.06, 27.08], [-0.1, 2.06, 29.02], [-6.08, 4.0, 29.43], [0.0, 6.18, 6.63], [2.05, 4.12, 6.98], [-6.18, 8.24, 8.95], [0.0, 4.12, 9.67], [2.06, 6.18, 9.67], [0.0, 6.18, 10.38], [0.0, 6.18, 12.36], [2.06, 4.12, 12.57], [0.0, 6.18, 15.11], [2.06, 4.12, 15.32], [2.06, 4.12, 17.3], [-0.0, 4.12, 18.02], [2.06, 6.18, 18.02], [0.0, 6.18, 18.73], [0.0, 6.18, 20.71], [2.06, 4.12, 20.93], [0.0, 6.18, 23.46], [2.06, 4.12, 23.68], [-6.18, 8.25, 25.66], [0.0, 4.13, 26.34], [2.07, 6.18, 26.37], [0.0, 6.18, 27.08], [0.02, 6.08, 29.02], [1.95, 4.22, 29.42], [0.0, 10.3, 6.63], [2.05, 8.24, 6.98], [2.06, 8.24, 8.95], [0.0, 8.24, 9.67], [-2.06, 2.06, 9.67], [0.0, 10.31, 10.38], [-4.12, 2.06, 12.36], [2.06, 8.25, 12.57], [-4.12, 2.06, 15.11], [2.06, 8.25, 15.32], [2.06, 8.25, 17.3], [-0.0, 8.25, 18.02], [-2.06, 2.06, 18.02], [-4.12, 2.06, 18.73], [-4.12, 2.06, 20.71], [2.06, 8.25, 20.93], [-4.12, 2.06, 23.46], [2.06, 8.25, 23.68], [2.06, 8.25, 25.66], [0.0, 8.25, 26.37], [-2.06, 2.06, 26.34], [-4.12, 2.07, 27.08], [-4.14, 2.18, 29.02], [2.19, 8.35, 29.42], [-1.97, 10.91, 43.48], [-4.03, 10.22, 43.77], [-4.03, 10.23, 41.55], [-1.97, 10.91, 41.34], [-1.97, 10.91, 39.17], [-4.03, 10.22, 39.17], [-4.0, 10.39, 37.07], [-1.93, 11.09, 36.85], [-1.96, 11.06, 34.56], [-4.0, 10.36, 34.78], [-4.12, 10.34, 32.55], [-2.05, 11.06, 32.3], [-4.72, 5.41, 43.48], [-6.78, 4.72, 43.77], [-6.78, 4.73, 41.55], [-4.71, 5.42, 41.34], [-4.72, 5.41, 39.17], [-6.78, 4.72, 39.17], [-6.95, 4.82, 37.07], [-4.89, 5.52, 36.87], [-4.84, 5.48, 34.59], [-6.92, 4.82, 34.82], [-6.9, 4.89, 32.69], [-4.83, 5.49, 32.34], [-3.34, 8.16, 43.48], [-5.4, 7.47, 43.77], [-5.4, 7.48, 41.55], [-3.34, 8.16, 41.34], [-3.35, 8.16, 39.17], [-5.41, 7.47, 39.17], [-5.56, 7.6, 37.08], [-3.5, 8.25, 36.85], [-3.47, 8.28, 34.56], [-5.54, 7.56, 34.81], [-5.46, 7.55, 32.69], [-3.4, 8.28, 32.29], [0.78, 9.54, 43.48], [-1.28, 8.85, 43.77], [-1.28, 8.85, 41.55], [0.78, 9.54, 41.34], [0.78, 9.53, 39.17], [-1.28, 8.85, 39.17], [-1.45, 8.99, 37.08], [0.62, 9.63, 36.87], [0.66, 9.64, 34.6], [-1.41, 8.93, 34.82], [-1.33, 9.0, 32.69], [0.74, 9.64, 32.34], [-1.97, 4.04, 43.48], [-4.03, 3.35, 43.77], [-4.03, 3.36, 41.55], [-1.97, 4.04, 41.34], [-1.97, 4.04, 39.17], [-4.03, 3.35, 39.17], [-3.99, 3.53, 37.08], [-1.93, 4.21, 36.84], [-1.95, 4.18, 34.56], [-4.0, 3.49, 34.81], [-4.1, 3.43, 32.64], [-2.05, 4.16, 32.29], [-0.59, 6.79, 43.48], [-2.65, 6.1, 43.77], [-2.65, 6.1, 41.55], [-0.59, 6.79, 41.34], [-0.6, 6.79, 39.17], [-2.66, 6.1, 39.17], [-2.82, 6.18, 37.07], [-0.77, 6.91, 36.87], [-0.73, 6.86, 34.59], [-2.8, 6.2, 34.8], [-2.8, 6.21, 32.64], [-0.73, 6.94, 32.34], [3.53, 8.16, 43.48], [1.47, 7.47, 43.77], [1.47, 7.48, 41.55], [3.53, 8.16, 41.34], [3.53, 8.16, 39.17], [1.46, 7.47, 39.17], [1.31, 7.55, 37.07], [3.36, 8.27, 36.85], [3.4, 8.22, 34.55], [1.33, 7.57, 34.82], [1.34, 7.57, 32.69], [3.41, 8.28, 32.29], [0.78, 2.66, 43.48], [-1.28, 1.98, 43.77], [-1.28, 1.98, 41.55], [0.78, 2.67, 41.34], [0.78, 2.66, 39.17], [-1.28, 1.97, 39.17], [-1.44, 2.1, 37.07], [0.62, 2.77, 36.87], [0.64, 2.78, 34.59], [-1.41, 2.05, 34.8], [-1.32, 2.11, 32.64], [0.72, 2.83, 32.34], [2.16, 5.41, 43.48], [0.09, 4.72, 43.77], [0.1, 4.73, 41.55], [2.16, 5.42, 41.34], [2.15, 5.41, 39.17], [0.09, 4.72, 39.17], [0.13, 4.91, 37.08], [2.2, 5.58, 36.84], [2.18, 5.56, 34.55], [0.13, 4.87, 34.8], [-0.0, 4.9, 32.64], [2.07, 5.51, 32.29]], "relaxed_positions_A": [[-4.12, 6.18, 6.63], [-2.07, 4.12, 6.98], [-2.06, 4.12, 8.95], [-4.12, 4.12, 9.67], [-2.06, 6.18, 9.67], [-4.12, 6.18, 10.38], [-4.12, 6.18, 12.36], [-2.06, 4.12, 12.57], [-4.12, 6.18, 15.11], [-2.06, 4.12, 15.32], [-2.06, 4.12, 17.3], [-4.12, 4.12, 18.02], [-2.06, 6.18, 18.02], [-4.12, 6.18, 18.73], [-4.12, 6.18, 20.71], [-2.06, 4.12, 20.93], [-4.12, 6.18, 23.46], [-2.06, 4.12, 23.68], [-2.06, 4.12, 25.64], [-4.13, 4.12, 26.34], [-2.06, 6.19, 26.34], [-4.11, 6.19, 27.07], [-4.0, 6.22, 29.02], [-2.07, 4.13, 29.23], [-4.12, 10.3, 6.63], [-2.07, 8.24, 6.98], [-2.06, 8.24, 8.95], [-4.12, 8.24, 9.67], [-2.06, 10.3, 9.67], [-4.12, 10.31, 10.38], [-4.12, 10.31, 12.36], [-2.06, 8.25, 12.57], [-4.12, 10.31, 15.11], [-2.06, 8.25, 15.32], [-2.06, 8.25, 17.3], [-4.12, 8.25, 18.02], [-2.06, 10.31, 18.02], [-4.12, 10.31, 18.73], [-4.12, 10.31, 20.71], [-2.06, 8.25, 20.93], [-4.12, 10.31, 23.46], [-2.06, 8.25, 23.68], [-2.06, 8.25, 25.66], [-4.12, 8.26, 26.39], [-2.08, 10.31, 26.39], [-4.12, 10.31, 27.14], [-4.12, 10.32, 29.14], [-2.13, 8.17, 29.29], [0.0, 2.06, 6.63], [-6.19, 4.12, 6.98], [-6.18, 4.12, 8.95], [-4.12, 12.37, 9.67], [-6.18, 6.18, 9.67], [0.0, 2.06, 10.38], [0.0, 2.06, 12.36], [-6.18, 4.12, 12.57], [0.0, 2.06, 15.11], [-6.18, 4.12, 15.32], [-6.18, 4.12, 17.3], [0.0, 0.0, 18.02], [-6.18, 6.18, 18.02], [0.0, 2.06, 18.73], [0.0, 2.06, 20.71], [-6.18, 4.12, 20.93], [0.0, 2.06, 23.46], [-6.18, 4.12, 23.68], [-6.19, 4.13, 25.66], [4.12, 8.23, 26.39], [-6.18, 6.19, 26.37], [-0.01, 2.06, 27.07], [-0.11, 2.04, 29.02], [-6.1, 4.05, 29.29], [0.0, 6.18, 6.63], [2.05, 4.12, 6.98], [-6.18, 8.24, 8.95], [0.0, 4.12, 9.67], [2.06, 6.18, 9.67], [0.0, 6.18, 10.38], [0.0, 6.18, 12.36], [2.06, 4.12, 12.57], [0.0, 6.18, 15.11], [2.06, 4.12, 15.32], [2.06, 4.12, 17.3], [0.0, 4.12, 18.02], [2.06, 6.18, 18.02], [0.0, 6.18, 18.73], [0.0, 6.18, 20.71], [2.06, 4.12, 20.93], [0.0, 6.18, 23.46], [2.06, 4.12, 23.68], [-6.18, 8.24, 25.66], [0.0, 4.12, 26.34], [2.07, 6.18, 26.39], [0.0, 6.17, 27.07], [0.02, 6.07, 29.02], [1.97, 4.2, 29.29], [0.0, 10.3, 6.63], [2.05, 8.24, 6.98], [2.06, 8.24, 8.95], [0.0, 8.24, 9.67], [-2.06, 2.06, 9.67], [0.0, 10.31, 10.38], [-4.12, 2.06, 12.36], [2.06, 8.25, 12.57], [-4.12, 2.06, 15.11], [2.06, 8.25, 15.32], [2.06, 8.25, 17.3], [0.0, 8.25, 18.02], [-2.06, 2.06, 18.02], [-4.12, 2.06, 18.73], [-4.12, 2.06, 20.71], [2.06, 8.25, 20.93], [-4.12, 2.06, 23.46], [2.06, 8.25, 23.68], [2.06, 8.24, 25.66], [-0.0, 8.24, 26.37], [-2.06, 2.06, 26.34], [-4.13, 2.07, 27.07], [-4.15, 2.17, 29.02], [2.14, 8.33, 29.29], [-2.07, 11.03, 43.32], [-4.13, 10.34, 43.61], [-4.13, 10.35, 41.39], [-2.07, 11.03, 41.19], [-2.07, 11.03, 39.02], [-4.13, 10.34, 39.02], [-4.13, 10.35, 36.91], [-2.06, 11.04, 36.57], [-2.08, 11.03, 34.31], [-4.13, 10.35, 34.48], [-4.13, 10.34, 32.21], [-2.07, 11.05, 32.03], [-4.82, 5.53, 43.32], [-6.88, 4.84, 43.61], [-6.88, 4.85, 41.39], [-4.82, 5.53, 41.19], [-4.82, 5.53, 39.02], [-6.88, 4.84, 39.02], [-6.87, 4.79, 36.92], [-4.83, 5.57, 36.66], [-4.79, 5.54, 34.38], [-6.86, 4.84, 34.56], [-6.89, 4.89, 32.44], [-4.84, 5.47, 32.09], [-3.44, 8.28, 43.32], [-5.5, 7.59, 43.61], [-5.5, 7.6, 41.39], [-3.44, 8.28, 41.19], [-3.45, 8.28, 39.02], [-5.51, 7.59, 39.02], [-5.5, 7.66, 36.92], [-3.43, 8.26, 36.62], [-3.43, 8.29, 34.33], [-5.51, 7.6, 34.56], [-5.48, 7.55, 32.44], [-3.42, 8.29, 32.04], [0.68, 9.65, 43.32], [-1.38, 8.97, 43.61], [-1.38, 8.97, 41.39], [0.68, 9.66, 41.19], [0.68, 9.65, 39.02], [-1.39, 8.97, 39.02], [-1.42, 9.03, 36.92], [0.68, 9.63, 36.67], [0.68, 9.67, 34.39], [-1.38, 8.97, 34.57], [-1.34, 8.99, 32.45], [0.75, 9.63, 32.11], [-2.07, 4.16, 43.32], [-4.13, 3.47, 43.61], [-4.13, 3.47, 41.39], [-2.07, 4.16, 41.19], [-2.07, 4.16, 39.02], [-4.13, 3.47, 39.02], [-4.12, 3.48, 36.91], [-2.06, 4.16, 36.59], [-2.06, 4.16, 34.32], [-4.13, 3.49, 34.56], [-4.12, 3.38, 32.39], [-2.06, 4.16, 32.06], [-0.69, 6.91, 43.32], [-2.76, 6.22, 43.61], [-2.75, 6.22, 41.39], [-0.69, 6.91, 41.19], [-0.7, 6.91, 39.02], [-2.76, 6.22, 39.02], [-2.73, 6.18, 36.92], [-0.69, 6.94, 36.67], [-0.69, 6.9, 34.39], [-2.74, 6.23, 34.55], [-2.85, 6.21, 32.38], [-0.75, 6.94, 32.1], [3.43, 8.28, 43.32], [1.37, 7.59, 43.61], [1.37, 7.6, 41.39], [3.43, 8.28, 41.19], [3.42, 8.28, 39.02], [1.36, 7.59, 39.02], [1.41, 7.54, 36.92], [3.42, 8.31, 36.62], [3.43, 8.28, 34.33], [1.37, 7.6, 34.57], [1.34, 7.58, 32.45], [3.42, 8.27, 32.04], [0.68, 2.78, 43.32], [-1.38, 2.1, 43.61], [-1.38, 2.1, 41.39], [0.68, 2.79, 41.19], [0.68, 2.78, 39.02], [-1.39, 2.09, 39.02], [-1.39, 2.15, 36.92], [0.7, 2.76, 36.66], [0.66, 2.78, 34.38], [-1.4, 2.1, 34.55], [-1.28, 2.1, 32.38], [0.71, 2.85, 32.09], [2.05, 5.53, 43.32], [-0.01, 4.84, 43.61], [-0.01, 4.85, 41.39], [2.06, 5.53, 41.19], [2.05, 5.53, 39.02], [-0.01, 4.84, 39.02], [-0.0, 4.84, 36.91], [2.06, 5.53, 36.57], [2.07, 5.53, 34.31], [0.0, 4.83, 34.55], [-0.0, 4.95, 32.38], [2.07, 5.52, 32.02]], "largest_force_eV_per_A": 0.069}, "run_times": ["structure search with the learned potential PET-MAD and D3 (228 atoms): 399 s on 16 vCPUs (AMD EPYC).", "r²SCAN+rVV10 potentials and edges of a bulk crystal in our DFT code (8 atoms): 6 s on 16 vCPUs (AMD EPYC).", "HSE06 band edges of a bulk crystal in our DFT code (8 atoms): 8 s on 16 vCPUs (Intel Xeon).", "r²SCAN+rVV10 relaxation of a slab in our DFT code, 3 runs (108 to 228 atoms): 229 to 3,345 s each on 16 vCPUs (AMD EPYC, Intel Xeon).", "r²SCAN+rVV10 single point of a slab in our DFT code (228 atoms): 439 s on 60 vCPUs (AMD EPYC).", "r²SCAN+rVV10 single point of a slab in our DFT code, 2 runs (108 to 120 atoms): 150 to 243 s each on 16 vCPUs (AMD EPYC, Intel Xeon)."]}